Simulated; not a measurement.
{"series": "Thermal ALD from Ru(C2H5)Cp(CO)2 and O3 and then H2", "what_changes": "the film or its face", "about": "These values are gathered from the members' own records, and the series may have further members that aren't given here. A pair of members is compared in the methods that have both. The methods disagree on it if two put it in opposite orders, each by more than any stated margin, and it's otherwise too close to tell if one is within that margin. Signs are counted likewise. A percentage is null where the mean size is within the margin. Agreement between methods doesn't show that they're right.", "quantities": [{"quantity": "the lowest temperature at which the film grows, limited or not, in K", "methods_and_checks": ["Our own mean-field simulations of thermal ALD on one face of the film, every 25 °C from 50 to 650 °C, with rate constants from plane-wave DFT: rev-vdW-DF2's structures and vibrations, and each functional's single points. Doses are 10 Pa of the precursor for 2 s and 100 Pa of each co-reactant for 10 s. optB88-vdW is close kin to rev-vdW-DF2, and RPBE has no dispersion, which can give a molecule a false barrier to landing. The model has only the film's own surface and buries free carbon only where a quantity says so, so it can miss the decomposition that ends a real window. It assumes that by-products never return, so that an uphill cycle can run, that a dose of Si or B limits itself, and that just one layer of a compound film can react in a cycle, and mixes freely. It also assumes that H and a co-reactant's own species don't crowd the precursor's, though in DFT's layers they do. Many windows rest on that, so a note gives rev-vdW-DF2's value with shared crowding where it differs. Each cycle has its own list of steps, whose choice can change a carbon-bearing precursor's growth hundreds of times, and decide whether there is any. A full layer can jam, since a step's products need their whole size in it, which can give a false lack of growth. Growth counts as the film's where it's near its composition, the precursor doesn't go on depositing with its residues, and no one foreign solid stays favoured, with over one atom a nm² of its foreign elements on the face, through all the doses (in unlimited growth, the precursor's) of the last cycle, or of most of the last ones where they swing. One usually is after some dose, so a real film may be impure. Growth doesn't count as self-limited where a longer dose of the precursor, or of a co-reactant with Al or Zn, was found to raise the deposit steeply, to several layers. All four functionals put every checked deposition from a halide, a carbonyl or RuO4 too far uphill, by about half of its enthalpy's mean size, so a lack of growth, or etching, may be false even where they agree. This model missed our pass mark against published processes (70% of each outcome right, and temperatures within 50 K, better than guessing their median and 75% in order). So did an earlier version, whose cases guided its changes. It ran at its own doses, on flat faces, and is fitted to no case, but wasn't built blind to any. Growth counted, self-limited or not, at any temperature that the paper tried, unless one foreign solid stayed favoured. The figures are rev-vdW-DF2's. Its new cases are too few for a pass. Of 6 processes that grew the metal, it grew it in 3, but all of those are just old cases with one more dose. In 6 that grew an oxide or a nitride, it grew no metal, but nothing else either. For 7 precursors, its temperatures of decomposition were a mean 219 K from the published ones (42% of the absolute temperature; +162 K with its sign), or 120 K (23%; +40 K) if their carbon can become graphite, against 85 K for guessing their median. Many of the published ones are only upper bounds, and one is disputed. On the old cases, which are no test of the changes, it grew the metal in 19 of the 24 that did (RPBE in 4, and rev-vdW-DF2 in 2 if every adsorbate crowds every other), and wrongly in 3 of the 11 that didn't. It was off by 78 K (16%; +58 K) in 18 lowest reported temperatures of growth, against 47 K for guessing, and by 267 K (50%; +255 K) in 8 of decomposition, or 126 K (24%; +37 K) with graphite, against 86 K. Temperatures outside 50 to 650 °C count as those ends, and without graphite 9 of the 15 precursors didn't decompose below 650 °C. Most of the processes that grew the metal burn the ligands of Ru, Rh or Ir, and none confirms the model's growth from a chloride, or of a silicide or an aluminide. The model also missed our pass mark on published processes for Co, Cu, Ni, Pt, W and four nitrides, with no silicide or aluminide among them. They were listed beforehand, but the model was then changed after runs on closely related cycles, and a few weren't calculated. In rev-vdW-DF2 it grew the metal in 13 of 15 that did (7 if every adsorbate crowds every other, and 4 in RPBE), though two of those were only a Cu precursor's own decomposition. The count stayed at 13 until more of nitrogen's steps were added, which made it 14, but that came after these results had been seen, so the gain is no test. It grew the metal in just 2 of 12 more that had been set aside as poorer tests. It grew a conducting nitride in 2 of 10 that did, and only from 450 °C. Of 28 that gave an oxide, another nitride or nothing, it wrongly grew the conductor in 11 (4 with that crowding), and nothing in 14. With O₂ or O₃ as the only co-reactant, all 12 processes of Co, Cu, Ni and W really gave oxides, but it gave the metal in 7. It was off by a mean 122 K (23% of the absolute temperature; +89 K with its sign) in 11 lowest reported temperatures of growth, most of all on the nitrides, against 79 K for guessing their median. In 11 temperatures of decomposition, many only bounds and none on Cu or Ni, it was off by 264 K (51%; +264 K), or 135 K (26%; +84 K) with graphite, against 66 K. Those figures count as 650 °C the 2 that didn't grow below that, and the 7 that didn't decompose (1 with graphite)."], "members": [{"member": "Ru(0001)", "note": "With shared crowding, 848 K. At 325 °C rev-vdW-DF2 favours solid C after Ru(C2H5)Cp(CO)2, by 0.82 eV an atom; and RuO2 after O3, by 0.78 eV an atom. The model keeps such atoms on top, for another dose to remove, so a real film may be less pure, or that solid. The precursor's carbon has no sink in the model's main runs, so any that stays shuts the face, and limits the growth by assumption. A lack of deposition by the precursor alone, or a window's upper end, is therefore no sign that it's stable. In the other limit, if its carbon can also become graphite with no barrier, which may be too easy, the precursor alone first goes on depositing at 375 °C in rev-vdW-DF2. Only bare C atoms and chains become graphite, so any other fragments can jam the face, and delay that by over 100 K. Up to 400 °C the film is etched as RuO4 in only some functionals (375 to 400 °C in RPBE), so that may be their error.", "rev-vdW-DF2": 498.0, "r²SCAN+rVV10": 498.0, "optB88-vdW": 523.0, "RPBE": 448.0}, {"member": "Ru(10-11)", "note": "With shared crowding, 748 K. At 300 °C rev-vdW-DF2 favours solid C after Ru(C2H5)Cp(CO)2, by 0.73 eV an atom; and RuO2 after O3, by 0.71 eV an atom. The model keeps such atoms on top, for another dose to remove, so a real film may be less pure, or that solid. The precursor's carbon has no sink in the model's main runs, so any that stays shuts the face, and limits the growth by assumption. A lack of deposition by the precursor alone, or a window's upper end, is therefore no sign that it's stable. In the other limit, if its carbon can also become graphite with no barrier, which may be too easy, the precursor alone first goes on depositing at 325 °C in rev-vdW-DF2. Only bare C atoms and chains become graphite, so any other fragments can jam the face, and delay that by over 100 K. RuO3 leaves as fast as its vapour pressure in the model allows at 650 °C in r²SCAN+rVV10. That rate is an upper bound, and the pressure can be several powers of ten off, so any etching, onset or end of growth there is unsure. Near or below the simulated amounts of O*, DFT's layers rebuild the face or react, so their saturation is unsure, and a real face may go on reacting.", "rev-vdW-DF2": 448.0, "r²SCAN+rVV10": 448.0, "optB88-vdW": 448.0, "RPBE": 448.0}, {"member": "Ru(10-15)", "note": "With shared crowding, 498 K. At 275 °C rev-vdW-DF2 favours solid C after Ru(C2H5)Cp(CO)2, by 0.56 eV an atom; and RuO2 after O3, by 0.70 eV an atom. The model keeps such atoms on top, for another dose to remove, so a real film may be less pure, or that solid. In the model all sites are alike, and each fragment and top has the best place that was found, so on this face every site can act as the step's edge, and the terraces have no paths of their own. As the precursor lands, a ligand already lets go of much of its hold on the metal, so its binding includes that, and its first barriers aren't those of the whole molecule. Whether a search finds such a form is partly chance, and can make similar precursors' binding differ by over 2 eV. The precursor's carbon has no sink in the model's main runs, so any that stays shuts the face, and limits the growth by assumption. A lack of deposition by the precursor alone, or a window's upper end, is therefore no sign that it's stable. In the other limit, if its carbon can also become graphite with no barrier, which may be too easy, the precursor alone first goes on depositing at 300 °C in rev-vdW-DF2. Only bare C atoms and chains become graphite, so any other fragments can jam the face, and delay that by over 100 K. RuO2 or RuO3 leaves as fast as its vapour pressure in the model allows at 550 to 650 °C in rev-vdW-DF2; 600 to 650 °C in r²SCAN+rVV10; 525 to 650 °C in optB88-vdW; 400 to 600 °C in RPBE. That rate is an upper bound, and the pressure can be several powers of ten off, so any etching, onset or end of growth there is unsure. Up to 400 °C the film is etched as RuO4 in only some functionals (275 to 400 °C in RPBE), so that may be their error.", "rev-vdW-DF2": 423.0, "r²SCAN+rVV10": 448.0, "optB88-vdW": 448.0, "RPBE": 423.0}], "agreement": {"margin": 25.0, "all methods but RPBE": {"on_each_member's_sign": {"agree": 3, "disagree": 0}, "on_each_pair's_order": {"agree": 2, "disagree": 0, "too_close_to_tell": 1}}, "all methods": {"on_each_member's_sign": {"agree": 3, "disagree": 0}, "on_each_pair's_order": {"agree": 0, "disagree": 0, "too_close_to_tell": 3}}, "r²SCAN+rVV10 against rev-vdW-DF2": {"on_each_member's_sign": {"agree": 3, "disagree": 0}, "on_each_pair's_order": {"agree": 2, "disagree": 0, "too_close_to_tell": 1}, "mean_difference": 8.33, "mean_absolute_difference_as_percent_of_the_mean_size": 1.8, "mean_absolute_difference_in_changes_between_members_as_percent_of_their_mean_size": 33.3}, "optB88-vdW against rev-vdW-DF2": {"on_each_member's_sign": {"agree": 3, "disagree": 0}, "on_each_pair's_order": {"agree": 2, "disagree": 0, "too_close_to_tell": 1}, "mean_difference": 16.7, "mean_absolute_difference_as_percent_of_the_mean_size": 3.7, "mean_absolute_difference_in_changes_between_members_as_percent_of_their_mean_size": 33.3}, "RPBE against rev-vdW-DF2": {"on_each_member's_sign": {"agree": 3, "disagree": 0}, "on_each_pair's_order": {"agree": 0, "disagree": 0, "too_close_to_tell": 3}, "mean_difference": -16.7, "mean_absolute_difference_as_percent_of_the_mean_size": 3.7, "mean_absolute_difference_in_changes_between_members_as_percent_of_their_mean_size": 66.7}}}, {"quantity": "the lowest temperature at which one dose of the precursor by itself leaves a C atom a nm² in broken ligands, in K", "methods_and_checks": ["Our own mean-field simulations of thermal ALD on one face of the film, every 25 °C from 50 to 650 °C, with rate constants from plane-wave DFT: rev-vdW-DF2's structures and vibrations, and each functional's single points. Doses are 10 Pa of the precursor for 2 s and 100 Pa of each co-reactant for 10 s. optB88-vdW is close kin to rev-vdW-DF2, and RPBE has no dispersion, which can give a molecule a false barrier to landing. The model has only the film's own surface and buries free carbon only where a quantity says so, so it can miss the decomposition that ends a real window. It assumes that by-products never return, so that an uphill cycle can run, that a dose of Si or B limits itself, and that just one layer of a compound film can react in a cycle, and mixes freely. It also assumes that H and a co-reactant's own species don't crowd the precursor's, though in DFT's layers they do. Many windows rest on that, so a note gives rev-vdW-DF2's value with shared crowding where it differs. Each cycle has its own list of steps, whose choice can change a carbon-bearing precursor's growth hundreds of times, and decide whether there is any. A full layer can jam, since a step's products need their whole size in it, which can give a false lack of growth. Growth counts as the film's where it's near its composition, the precursor doesn't go on depositing with its residues, and no one foreign solid stays favoured, with over one atom a nm² of its foreign elements on the face, through all the doses (in unlimited growth, the precursor's) of the last cycle, or of most of the last ones where they swing. One usually is after some dose, so a real film may be impure. Growth doesn't count as self-limited where a longer dose of the precursor, or of a co-reactant with Al or Zn, was found to raise the deposit steeply, to several layers. All four functionals put every checked deposition from a halide, a carbonyl or RuO4 too far uphill, by about half of its enthalpy's mean size, so a lack of growth, or etching, may be false even where they agree. This model missed our pass mark against published processes (70% of each outcome right, and temperatures within 50 K, better than guessing their median and 75% in order). So did an earlier version, whose cases guided its changes. It ran at its own doses, on flat faces, and is fitted to no case, but wasn't built blind to any. Growth counted, self-limited or not, at any temperature that the paper tried, unless one foreign solid stayed favoured. The figures are rev-vdW-DF2's. Its new cases are too few for a pass. Of 6 processes that grew the metal, it grew it in 3, but all of those are just old cases with one more dose. In 6 that grew an oxide or a nitride, it grew no metal, but nothing else either. For 7 precursors, its temperatures of decomposition were a mean 219 K from the published ones (42% of the absolute temperature; +162 K with its sign), or 120 K (23%; +40 K) if their carbon can become graphite, against 85 K for guessing their median. Many of the published ones are only upper bounds, and one is disputed. On the old cases, which are no test of the changes, it grew the metal in 19 of the 24 that did (RPBE in 4, and rev-vdW-DF2 in 2 if every adsorbate crowds every other), and wrongly in 3 of the 11 that didn't. It was off by 78 K (16%; +58 K) in 18 lowest reported temperatures of growth, against 47 K for guessing, and by 267 K (50%; +255 K) in 8 of decomposition, or 126 K (24%; +37 K) with graphite, against 86 K. Temperatures outside 50 to 650 °C count as those ends, and without graphite 9 of the 15 precursors didn't decompose below 650 °C. Most of the processes that grew the metal burn the ligands of Ru, Rh or Ir, and none confirms the model's growth from a chloride, or of a silicide or an aluminide. The model also missed our pass mark on published processes for Co, Cu, Ni, Pt, W and four nitrides, with no silicide or aluminide among them. They were listed beforehand, but the model was then changed after runs on closely related cycles, and a few weren't calculated. In rev-vdW-DF2 it grew the metal in 13 of 15 that did (7 if every adsorbate crowds every other, and 4 in RPBE), though two of those were only a Cu precursor's own decomposition. The count stayed at 13 until more of nitrogen's steps were added, which made it 14, but that came after these results had been seen, so the gain is no test. It grew the metal in just 2 of 12 more that had been set aside as poorer tests. It grew a conducting nitride in 2 of 10 that did, and only from 450 °C. Of 28 that gave an oxide, another nitride or nothing, it wrongly grew the conductor in 11 (4 with that crowding), and nothing in 14. With O₂ or O₃ as the only co-reactant, all 12 processes of Co, Cu, Ni and W really gave oxides, but it gave the metal in 7. It was off by a mean 122 K (23% of the absolute temperature; +89 K with its sign) in 11 lowest reported temperatures of growth, most of all on the nitrides, against 79 K for guessing their median. In 11 temperatures of decomposition, many only bounds and none on Cu or Ni, it was off by 264 K (51%; +264 K), or 135 K (26%; +84 K) with graphite, against 66 K. Those figures count as 650 °C the 2 that didn't grow below that, and the 7 that didn't decompose (1 with graphite)."], "members": [{"member": "Ru(0001)", "note": "Perhaps lower in rev-vdW-DF2, r²SCAN+rVV10, optB88-vdW and RPBE. The precursor's carbon has no sink in the model's main runs, so any that stays shuts the face, and limits the growth by assumption. A lack of deposition by the precursor alone, or a window's upper end, is therefore no sign that it's stable. In the other limit, if its carbon can also become graphite with no barrier, which may be too easy, the precursor alone first goes on depositing at 375 °C in rev-vdW-DF2. Only bare C atoms and chains become graphite, so any other fragments can jam the face, and delay that by over 100 K.", "rev-vdW-DF2": 323.0, "r²SCAN+rVV10": 323.0, "optB88-vdW": 323.0, "RPBE": 323.0}, {"member": "Ru(10-11)", "note": "Perhaps lower in rev-vdW-DF2, r²SCAN+rVV10, optB88-vdW and RPBE. The precursor's carbon has no sink in the model's main runs, so any that stays shuts the face, and limits the growth by assumption. A lack of deposition by the precursor alone, or a window's upper end, is therefore no sign that it's stable. In the other limit, if its carbon can also become graphite with no barrier, which may be too easy, the precursor alone first goes on depositing at 325 °C in rev-vdW-DF2. Only bare C atoms and chains become graphite, so any other fragments can jam the face, and delay that by over 100 K. Near or below the simulated amounts of O*, DFT's layers rebuild the face or react, so their saturation is unsure, and a real face may go on reacting.", "rev-vdW-DF2": 323.0, "r²SCAN+rVV10": 323.0, "optB88-vdW": 323.0, "RPBE": 323.0}, {"member": "Ru(10-15)", "note": "Perhaps lower in rev-vdW-DF2, r²SCAN+rVV10, optB88-vdW and RPBE. With shared crowding, 348 K. In the model all sites are alike, and each fragment and top has the best place that was found, so on this face every site can act as the step's edge, and the terraces have no paths of their own. As the precursor lands, a ligand already lets go of much of its hold on the metal, so its binding includes that, and its first barriers aren't those of the whole molecule. Whether a search finds such a form is partly chance, and can make similar precursors' binding differ by over 2 eV. The precursor's carbon has no sink in the model's main runs, so any that stays shuts the face, and limits the growth by assumption. A lack of deposition by the precursor alone, or a window's upper end, is therefore no sign that it's stable. In the other limit, if its carbon can also become graphite with no barrier, which may be too easy, the precursor alone first goes on depositing at 300 °C in rev-vdW-DF2. Only bare C atoms and chains become graphite, so any other fragments can jam the face, and delay that by over 100 K.", "rev-vdW-DF2": 323.0, "r²SCAN+rVV10": 323.0, "optB88-vdW": 323.0, "RPBE": 323.0}], "agreement": {"margin": 25.0, "all methods but RPBE": {"on_each_member's_sign": {"agree": 3, "disagree": 0}, "on_each_pair's_order": {"agree": 0, "disagree": 0, "too_close_to_tell": 3}}, "all methods": {"on_each_member's_sign": {"agree": 3, "disagree": 0}, "on_each_pair's_order": {"agree": 0, "disagree": 0, "too_close_to_tell": 3}}, "r²SCAN+rVV10 against rev-vdW-DF2": {"on_each_member's_sign": {"agree": 3, "disagree": 0}, "on_each_pair's_order": {"agree": 0, "disagree": 0, "too_close_to_tell": 3}, "mean_difference": 0.0, "mean_absolute_difference_as_percent_of_the_mean_size": 0.0, "mean_absolute_difference_in_changes_between_members_as_percent_of_their_mean_size": null}, "optB88-vdW against rev-vdW-DF2": {"on_each_member's_sign": {"agree": 3, "disagree": 0}, "on_each_pair's_order": {"agree": 0, "disagree": 0, "too_close_to_tell": 3}, "mean_difference": 0.0, "mean_absolute_difference_as_percent_of_the_mean_size": 0.0, "mean_absolute_difference_in_changes_between_members_as_percent_of_their_mean_size": null}, "RPBE against rev-vdW-DF2": {"on_each_member's_sign": {"agree": 3, "disagree": 0}, "on_each_pair's_order": {"agree": 0, "disagree": 0, "too_close_to_tell": 3}, "mean_difference": 0.0, "mean_absolute_difference_as_percent_of_the_mean_size": 0.0, "mean_absolute_difference_in_changes_between_members_as_percent_of_their_mean_size": null}}}, {"quantity": "the lowest temperature at which the precursor by itself goes on depositing if its carbon can also become graphite with no barrier, in K", "methods_and_checks": ["Our own mean-field simulations of thermal ALD on one face of the film, every 25 °C from 50 to 650 °C, with rate constants from plane-wave DFT: rev-vdW-DF2's structures and vibrations, and each functional's single points. Doses are 10 Pa of the precursor for 2 s and 100 Pa of each co-reactant for 10 s. optB88-vdW is close kin to rev-vdW-DF2, and RPBE has no dispersion, which can give a molecule a false barrier to landing. The model has only the film's own surface and buries free carbon only where a quantity says so, so it can miss the decomposition that ends a real window. It assumes that by-products never return, so that an uphill cycle can run, that a dose of Si or B limits itself, and that just one layer of a compound film can react in a cycle, and mixes freely. It also assumes that H and a co-reactant's own species don't crowd the precursor's, though in DFT's layers they do. Many windows rest on that, so a note gives rev-vdW-DF2's value with shared crowding where it differs. Each cycle has its own list of steps, whose choice can change a carbon-bearing precursor's growth hundreds of times, and decide whether there is any. A full layer can jam, since a step's products need their whole size in it, which can give a false lack of growth. Growth counts as the film's where it's near its composition, the precursor doesn't go on depositing with its residues, and no one foreign solid stays favoured, with over one atom a nm² of its foreign elements on the face, through all the doses (in unlimited growth, the precursor's) of the last cycle, or of most of the last ones where they swing. One usually is after some dose, so a real film may be impure. Growth doesn't count as self-limited where a longer dose of the precursor, or of a co-reactant with Al or Zn, was found to raise the deposit steeply, to several layers. All four functionals put every checked deposition from a halide, a carbonyl or RuO4 too far uphill, by about half of its enthalpy's mean size, so a lack of growth, or etching, may be false even where they agree. This model missed our pass mark against published processes (70% of each outcome right, and temperatures within 50 K, better than guessing their median and 75% in order). So did an earlier version, whose cases guided its changes. It ran at its own doses, on flat faces, and is fitted to no case, but wasn't built blind to any. Growth counted, self-limited or not, at any temperature that the paper tried, unless one foreign solid stayed favoured. The figures are rev-vdW-DF2's. Its new cases are too few for a pass. Of 6 processes that grew the metal, it grew it in 3, but all of those are just old cases with one more dose. In 6 that grew an oxide or a nitride, it grew no metal, but nothing else either. For 7 precursors, its temperatures of decomposition were a mean 219 K from the published ones (42% of the absolute temperature; +162 K with its sign), or 120 K (23%; +40 K) if their carbon can become graphite, against 85 K for guessing their median. Many of the published ones are only upper bounds, and one is disputed. On the old cases, which are no test of the changes, it grew the metal in 19 of the 24 that did (RPBE in 4, and rev-vdW-DF2 in 2 if every adsorbate crowds every other), and wrongly in 3 of the 11 that didn't. It was off by 78 K (16%; +58 K) in 18 lowest reported temperatures of growth, against 47 K for guessing, and by 267 K (50%; +255 K) in 8 of decomposition, or 126 K (24%; +37 K) with graphite, against 86 K. Temperatures outside 50 to 650 °C count as those ends, and without graphite 9 of the 15 precursors didn't decompose below 650 °C. Most of the processes that grew the metal burn the ligands of Ru, Rh or Ir, and none confirms the model's growth from a chloride, or of a silicide or an aluminide. The model also missed our pass mark on published processes for Co, Cu, Ni, Pt, W and four nitrides, with no silicide or aluminide among them. They were listed beforehand, but the model was then changed after runs on closely related cycles, and a few weren't calculated. In rev-vdW-DF2 it grew the metal in 13 of 15 that did (7 if every adsorbate crowds every other, and 4 in RPBE), though two of those were only a Cu precursor's own decomposition. The count stayed at 13 until more of nitrogen's steps were added, which made it 14, but that came after these results had been seen, so the gain is no test. It grew the metal in just 2 of 12 more that had been set aside as poorer tests. It grew a conducting nitride in 2 of 10 that did, and only from 450 °C. Of 28 that gave an oxide, another nitride or nothing, it wrongly grew the conductor in 11 (4 with that crowding), and nothing in 14. With O₂ or O₃ as the only co-reactant, all 12 processes of Co, Cu, Ni and W really gave oxides, but it gave the metal in 7. It was off by a mean 122 K (23% of the absolute temperature; +89 K with its sign) in 11 lowest reported temperatures of growth, most of all on the nitrides, against 79 K for guessing their median. In 11 temperatures of decomposition, many only bounds and none on Cu or Ni, it was off by 264 K (51%; +264 K), or 135 K (26%; +84 K) with graphite, against 66 K. Those figures count as 650 °C the 2 that didn't grow below that, and the 7 that didn't decompose (1 with graphite)."], "members": [{"member": "Ru(0001)", "note": "With shared crowding, 623 K. The precursor's carbon has no sink in the model's main runs, so any that stays shuts the face, and limits the growth by assumption. A lack of deposition by the precursor alone, or a window's upper end, is therefore no sign that it's stable. In the other limit, if its carbon can also become graphite with no barrier, which may be too easy, the precursor alone first goes on depositing at 375 °C in rev-vdW-DF2. Only bare C atoms and chains become graphite, so any other fragments can jam the face, and delay that by over 100 K.", "rev-vdW-DF2": 648.0, "r²SCAN+rVV10": 673.0, "optB88-vdW": 623.0, "RPBE": 573.0}, {"member": "Ru(10-11)", "note": "No temperature can be given in RPBE. The precursor's carbon has no sink in the model's main runs, so any that stays shuts the face, and limits the growth by assumption. A lack of deposition by the precursor alone, or a window's upper end, is therefore no sign that it's stable. In the other limit, if its carbon can also become graphite with no barrier, which may be too easy, the precursor alone first goes on depositing at 325 °C in rev-vdW-DF2. Only bare C atoms and chains become graphite, so any other fragments can jam the face, and delay that by over 100 K. Near or below the simulated amounts of O*, DFT's layers rebuild the face or react, so their saturation is unsure, and a real face may go on reacting.", "rev-vdW-DF2": 598.0, "r²SCAN+rVV10": 623.0, "optB88-vdW": 598.0}, {"member": "Ru(10-15)", "note": "In the model all sites are alike, and each fragment and top has the best place that was found, so on this face every site can act as the step's edge, and the terraces have no paths of their own. As the precursor lands, a ligand already lets go of much of its hold on the metal, so its binding includes that, and its first barriers aren't those of the whole molecule. Whether a search finds such a form is partly chance, and can make similar precursors' binding differ by over 2 eV. The precursor's carbon has no sink in the model's main runs, so any that stays shuts the face, and limits the growth by assumption. A lack of deposition by the precursor alone, or a window's upper end, is therefore no sign that it's stable. In the other limit, if its carbon can also become graphite with no barrier, which may be too easy, the precursor alone first goes on depositing at 300 °C in rev-vdW-DF2. Only bare C atoms and chains become graphite, so any other fragments can jam the face, and delay that by over 100 K.", "rev-vdW-DF2": 573.0, "r²SCAN+rVV10": 623.0, "optB88-vdW": 573.0}]}, {"quantity": "the width of the film's window of self-limited growth up to 400 °C, in K (25 for each temperature in it)", "methods_and_checks": ["Our own mean-field simulations of thermal ALD on one face of the film, every 25 °C from 50 to 650 °C, with rate constants from plane-wave DFT: rev-vdW-DF2's structures and vibrations, and each functional's single points. Doses are 10 Pa of the precursor for 2 s and 100 Pa of each co-reactant for 10 s. optB88-vdW is close kin to rev-vdW-DF2, and RPBE has no dispersion, which can give a molecule a false barrier to landing. The model has only the film's own surface and buries free carbon only where a quantity says so, so it can miss the decomposition that ends a real window. It assumes that by-products never return, so that an uphill cycle can run, that a dose of Si or B limits itself, and that just one layer of a compound film can react in a cycle, and mixes freely. It also assumes that H and a co-reactant's own species don't crowd the precursor's, though in DFT's layers they do. Many windows rest on that, so a note gives rev-vdW-DF2's value with shared crowding where it differs. Each cycle has its own list of steps, whose choice can change a carbon-bearing precursor's growth hundreds of times, and decide whether there is any. A full layer can jam, since a step's products need their whole size in it, which can give a false lack of growth. Growth counts as the film's where it's near its composition, the precursor doesn't go on depositing with its residues, and no one foreign solid stays favoured, with over one atom a nm² of its foreign elements on the face, through all the doses (in unlimited growth, the precursor's) of the last cycle, or of most of the last ones where they swing. One usually is after some dose, so a real film may be impure. Growth doesn't count as self-limited where a longer dose of the precursor, or of a co-reactant with Al or Zn, was found to raise the deposit steeply, to several layers. All four functionals put every checked deposition from a halide, a carbonyl or RuO4 too far uphill, by about half of its enthalpy's mean size, so a lack of growth, or etching, may be false even where they agree. This model missed our pass mark against published processes (70% of each outcome right, and temperatures within 50 K, better than guessing their median and 75% in order). So did an earlier version, whose cases guided its changes. It ran at its own doses, on flat faces, and is fitted to no case, but wasn't built blind to any. Growth counted, self-limited or not, at any temperature that the paper tried, unless one foreign solid stayed favoured. The figures are rev-vdW-DF2's. Its new cases are too few for a pass. Of 6 processes that grew the metal, it grew it in 3, but all of those are just old cases with one more dose. In 6 that grew an oxide or a nitride, it grew no metal, but nothing else either. For 7 precursors, its temperatures of decomposition were a mean 219 K from the published ones (42% of the absolute temperature; +162 K with its sign), or 120 K (23%; +40 K) if their carbon can become graphite, against 85 K for guessing their median. Many of the published ones are only upper bounds, and one is disputed. On the old cases, which are no test of the changes, it grew the metal in 19 of the 24 that did (RPBE in 4, and rev-vdW-DF2 in 2 if every adsorbate crowds every other), and wrongly in 3 of the 11 that didn't. It was off by 78 K (16%; +58 K) in 18 lowest reported temperatures of growth, against 47 K for guessing, and by 267 K (50%; +255 K) in 8 of decomposition, or 126 K (24%; +37 K) with graphite, against 86 K. Temperatures outside 50 to 650 °C count as those ends, and without graphite 9 of the 15 precursors didn't decompose below 650 °C. Most of the processes that grew the metal burn the ligands of Ru, Rh or Ir, and none confirms the model's growth from a chloride, or of a silicide or an aluminide. The model also missed our pass mark on published processes for Co, Cu, Ni, Pt, W and four nitrides, with no silicide or aluminide among them. They were listed beforehand, but the model was then changed after runs on closely related cycles, and a few weren't calculated. In rev-vdW-DF2 it grew the metal in 13 of 15 that did (7 if every adsorbate crowds every other, and 4 in RPBE), though two of those were only a Cu precursor's own decomposition. The count stayed at 13 until more of nitrogen's steps were added, which made it 14, but that came after these results had been seen, so the gain is no test. It grew the metal in just 2 of 12 more that had been set aside as poorer tests. It grew a conducting nitride in 2 of 10 that did, and only from 450 °C. Of 28 that gave an oxide, another nitride or nothing, it wrongly grew the conductor in 11 (4 with that crowding), and nothing in 14. With O₂ or O₃ as the only co-reactant, all 12 processes of Co, Cu, Ni and W really gave oxides, but it gave the metal in 7. It was off by a mean 122 K (23% of the absolute temperature; +89 K with its sign) in 11 lowest reported temperatures of growth, most of all on the nitrides, against 79 K for guessing their median. In 11 temperatures of decomposition, many only bounds and none on Cu or Ni, it was off by 264 K (51%; +264 K), or 135 K (26%; +84 K) with graphite, against 66 K. Those figures count as 650 °C the 2 that didn't grow below that, and the 7 that didn't decompose (1 with graphite)."], "members": [{"member": "Ru(0001)", "note": "With shared crowding, 0 K. The precursor's own deposition leaves 150 K of rev-vdW-DF2's window if its carbon can also become graphite with no barrier. At 325 °C rev-vdW-DF2 favours solid C after Ru(C2H5)Cp(CO)2, by 0.82 eV an atom; and RuO2 after O3, by 0.78 eV an atom. The model keeps such atoms on top, for another dose to remove, so a real film may be less pure, or that solid. The precursor's carbon has no sink in the model's main runs, so any that stays shuts the face, and limits the growth by assumption. A lack of deposition by the precursor alone, or a window's upper end, is therefore no sign that it's stable. In the other limit, if its carbon can also become graphite with no barrier, which may be too easy, the precursor alone first goes on depositing at 375 °C in rev-vdW-DF2. Only bare C atoms and chains become graphite, so any other fragments can jam the face, and delay that by over 100 K. Up to 400 °C the film is etched as RuO4 in only some functionals (375 to 400 °C in RPBE), so that may be their error."}, {"member": "Ru(10-11)", "note": "With shared crowding, 0 K. The precursor's own deposition leaves 150 K of rev-vdW-DF2's window if its carbon can also become graphite with no barrier. At 300 °C rev-vdW-DF2 favours solid C after Ru(C2H5)Cp(CO)2, by 0.73 eV an atom; and RuO2 after O3, by 0.71 eV an atom. The model keeps such atoms on top, for another dose to remove, so a real film may be less pure, or that solid. The precursor's carbon has no sink in the model's main runs, so any that stays shuts the face, and limits the growth by assumption. A lack of deposition by the precursor alone, or a window's upper end, is therefore no sign that it's stable. In the other limit, if its carbon can also become graphite with no barrier, which may be too easy, the precursor alone first goes on depositing at 325 °C in rev-vdW-DF2. Only bare C atoms and chains become graphite, so any other fragments can jam the face, and delay that by over 100 K. RuO3 leaves as fast as its vapour pressure in the model allows at 650 °C in r²SCAN+rVV10. That rate is an upper bound, and the pressure can be several powers of ten off, so any etching, onset or end of growth there is unsure. Near or below the simulated amounts of O*, DFT's layers rebuild the face or react, so their saturation is unsure, and a real face may go on reacting.", "rev-vdW-DF2": 250.0, "r²SCAN+rVV10": 250.0, "optB88-vdW": 250.0, "RPBE": 225.0}, {"member": "Ru(10-15)", "note": "The precursor's own deposition leaves 150 K of rev-vdW-DF2's window if its carbon can also become graphite with no barrier. At 275 °C rev-vdW-DF2 favours solid C after Ru(C2H5)Cp(CO)2, by 0.56 eV an atom; and RuO2 after O3, by 0.70 eV an atom. The model keeps such atoms on top, for another dose to remove, so a real film may be less pure, or that solid. In the model all sites are alike, and each fragment and top has the best place that was found, so on this face every site can act as the step's edge, and the terraces have no paths of their own. As the precursor lands, a ligand already lets go of much of its hold on the metal, so its binding includes that, and its first barriers aren't those of the whole molecule. Whether a search finds such a form is partly chance, and can make similar precursors' binding differ by over 2 eV. The precursor's carbon has no sink in the model's main runs, so any that stays shuts the face, and limits the growth by assumption. A lack of deposition by the precursor alone, or a window's upper end, is therefore no sign that it's stable. In the other limit, if its carbon can also become graphite with no barrier, which may be too easy, the precursor alone first goes on depositing at 300 °C in rev-vdW-DF2. Only bare C atoms and chains become graphite, so any other fragments can jam the face, and delay that by over 100 K. RuO2 or RuO3 leaves as fast as its vapour pressure in the model allows at 550 to 650 °C in rev-vdW-DF2; 600 to 650 °C in r²SCAN+rVV10; 525 to 650 °C in optB88-vdW; 400 to 600 °C in RPBE. That rate is an upper bound, and the pressure can be several powers of ten off, so any etching, onset or end of growth there is unsure. Up to 400 °C the film is etched as RuO4 in only some functionals (275 to 400 °C in RPBE), so that may be their error.", "rev-vdW-DF2": 275.0, "r²SCAN+rVV10": 250.0, "optB88-vdW": 250.0, "RPBE": 125.0}]}]}